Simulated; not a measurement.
{"series": "Adsorption of RuO4 on H-ended (100) faces", "what_changes": "the semiconductor", "about": "These values are gathered from the members' own records, and the series may have further members that aren't given here. A pair of members is compared in the methods that have both. The methods disagree on it if two put it in opposite orders, each by more than any stated margin, and it's otherwise too close to tell if one is within that margin. Signs are counted likewise. A percentage is null where the mean size is within the margin. Agreement between methods doesn't show that they're right.", "quantities": [{"quantity": "adsorption energy, in eV", "methods_and_checks": ["Plane-wave PAW DFT, with one adsorbate in a periodic slab's cell. A learned potential proposed the poses, r²SCAN+rVV10 relaxed the best, and the other functionals took its lowest structure, which they relaxed again on metals and left as it was elsewhere, so another form may be lower in them. Each value is for the lowest structure found in which the adsorbate stays whole, counted from the clean slab and the free adsorbate, and is negative for binding. A member that reacted in every start, or in effect in its lowest structure, is missing. Reactions weren't searched for and no barrier was calculated, so a member with no remark on a lower product may be only metastable too. Members can also differ in their cell, as each one's coverage shows, and unlike surfaces in their slab's thickness and in how fully they're ended."], "members": [{"member": "diamond(100)-(2×1), with one H on each dimer atom", "note": "1.0 per nm²; no bond to the surface; its class is unchecked against measurements; its own record has a doubt", "r²SCAN+rVV10": -0.45, "rev-vdW-DF2": -0.36, "RPBE-D3": -0.46, "HSE06-D3": -0.35}, {"member": "Si(100)-(2×1), with one H on each dimer atom", "note": "0.8 per nm²; O bonded to the surface's Si at 1.69 Å, with 1 Si–Si bond of the slab opened, in effect an addition, in which a Si–Si bond has opened and an H of the slab has moved to another atom; the search also met a lower product of a reaction, at -7.09 eV in r²SCAN+rVV10; its class is unchecked against measurements; its own record has a doubt", "r²SCAN+rVV10": -3.32, "rev-vdW-DF2": -2.94, "RPBE-D3": -2.7, "HSE06-D3": -4.07}, {"member": "Si₀.₅Ge₀.₅(100)-(2×1), with one H on each dimer atom", "note": "0.8 per nm²; O bonded to the surface's Si at 1.69 Å, with 1 Ge–Si bond of the slab opened, in effect an addition, in which a Ge–Si bond has opened and an H of the slab has moved to another atom; the search also met a lower product of a reaction, at -4.66 eV in r²SCAN+rVV10; its class is unchecked against measurements; its own record has a doubt", "r²SCAN+rVV10": -3.27, "rev-vdW-DF2": -2.86, "RPBE-D3": -2.67, "HSE06-D3": -4.02}, {"member": "Ge(100)-(2×1), with one H on each dimer atom", "note": "0.8 per nm²; no bond to the surface; the search also met a lower product of a reaction, at -3.71 eV in r²SCAN+rVV10; its class is unchecked against measurements; its own record has a doubt", "r²SCAN+rVV10": -0.59, "rev-vdW-DF2": -0.48, "RPBE-D3": -0.64, "HSE06-D3": -0.55}], "agreement": {"margin": 0.05, "all methods": {"on_each_member's_sign": {"agree": 4, "disagree": 0}, "on_each_pair's_order": {"agree": 5, "disagree": 0, "too_close_to_tell": 1}}, "rev-vdW-DF2 against r²SCAN+rVV10": {"on_each_member's_sign": {"agree": 4, "disagree": 0}, "on_each_pair's_order": {"agree": 5, "disagree": 0, "too_close_to_tell": 1}, "mean_difference": 0.247, "mean_absolute_difference_as_percent_of_the_mean_size": 13.0, "mean_absolute_difference_in_changes_between_members_as_percent_of_their_mean_size": 10.9}, "RPBE-D3 against r²SCAN+rVV10": {"on_each_member's_sign": {"agree": 4, "disagree": 0}, "on_each_pair's_order": {"agree": 5, "disagree": 0, "too_close_to_tell": 1}, "mean_difference": 0.29, "mean_absolute_difference_as_percent_of_the_mean_size": 16.8, "mean_absolute_difference_in_changes_between_members_as_percent_of_their_mean_size": 23.2}, "HSE06-D3 against r²SCAN+rVV10": {"on_each_member's_sign": {"agree": 4, "disagree": 0}, "on_each_pair's_order": {"agree": 5, "disagree": 0, "too_close_to_tell": 1}, "mean_difference": -0.34, "mean_absolute_difference_as_percent_of_the_mean_size": 21.5, "mean_absolute_difference_in_changes_between_members_as_percent_of_their_mean_size": 29.6}}}]}